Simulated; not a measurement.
{"title": "C dissolved in Cu, between its sites and at its vacancies", "series": ["C in elemental metals, at vacancies", "C in elemental metals, between the sites", "Light impurities in Cu, at vacancies", "Light impurities in Cu, between the sites"], "method": "Plane-wave PAW DFT in VASP 6.6.1, in a neutral periodic cell of the ideal crystal, of fixed size, with no spin–orbit coupling. The supercells have no spin, though PBEsol tested the guest's main structures for a moment. The learned potentials PET-MAD-S 1.6 and PET-OMat-S 1.0 proposed structures and shaped the optimiser's steps, and give none of the values. r²SCAN relaxed them with quicker settings: a coarse 2×2×2 k-mesh, a smearing of 0.2 eV, a cutoff of 400 eV, and softer PAW datasets, some with fewer semicore shells. Those also gave the guest's force constants, by central differences with the host held still. Its final energies are single points at 500 eV, with the recommended or harder datasets, on a 6×6×6 mesh in the coarse mesh's density (Harris's energy), extrapolated from a smearing of 0.1 eV to none. For those each structure was given any symmetry that it had within 0.1 Å, and stretched to those datasets' lattice, which was relaxed at 800 eV. r²SCAN+rVV10, PBEsol and RPBE gave single points at those structures on the coarse mesh, stretched to each one's own lattice (for r²SCAN+rVV10 only to first order, by the pressure), and take r²SCAN's correction for the mesh and its force constants. Each relaxed its own gases and elements.", "search": "Each potential relaxed the guest from starts all over the crystal and within 2.8 Å of each vacancy, and shook the lowest forms. r²SCAN screened the unlike low ones by single points, and relaxed the likeliest. A lower form can be missed, and the guest meets no other defect or guest. Twenty random cases were searched again, harder and from another seed but with the same potentials. They gave no lower interstitial, and one trap that was 0.04 eV lower. ", "definitions": "A solution energy is that of putting one guest atom in the crystal, in the lowest form found, and is positive where that costs energy. It's static unless it has the zero-point energies, of the guest and the gas alone. At a vacancy the guest may take the empty site or lie beside it, and the removed atom joins the host. A binding energy is that gained when an interstitial guest meets a vacancy that is already there. A solubility is the guests per host atom in equilibrium with 1 bar of each named gas, for an ideal gas and guests that don't meet. Above about −2 it only says how far the guest's activity must fall for the solution to be dilute, and any compound that the guest forms with the host would cap it. Values at a temperature count the guest's own harmonic vibrations and its equivalent places, but not the host's vibrations, expansion, melting or changes of phase, which can be worth a decade or two. A relaxation volume is the defect's swelling of the crystal at a fixed shape: the rise in the cell's pressure times its volume, over the bulk modulus for an even scaling of the perfect crystal. A free crystal's can differ much where the crystal is anisotropic or its atoms shift under pressure, and a small one even in sign. The strain energy is roughly what the even swelling would release, and hasn't been taken off.", "known_errors": "The main method was set against measurements of B, C, N or O in metals, few of which are the metals of chips: 4 heats of solution were off by 35% on average (0.32 eV, at worst 0.76, and 1 too high), and their changes between hosts by 29%, with the right sign in 3 of the 3 large ones; 3 heats of solution under −2 eV were off by 3% on average (0.18 eV, at worst 0.25, and 2 too high), and their changes between hosts by 15%, with the right sign in 2 of the 2 large ones; 3 solubilities were off by 1.6 decades on average (at worst 1.6, and 1 too high). That missed our marks for the heats of solution. Any other quantity here is unchecked. In tests, a still finer mesh moved solution and binding energies by up to 0.07 eV (6%) in eight cases, harder datasets at 600 eV by up to 0.04 eV (1%) in six, and a self-consistent density moved five solution energies by up to 0.03 eV (1%). Seventeen metals' vacancies were within 3% of a second program's. The fine mesh's own correction can be 0.6 eV (20 to 60%), so the other methods, which borrow it, aren't wholly independent. The cell's size wasn't tested. Relaxation volumes come from the coarse mesh, and were up to 12% off for five interstitials, and probably about 20% for copper's vacancy, though one doubtful test gave 50%.", "host": {"name": "Cu", "structure": "face-centred cubic", "space_group": "Fm-3m (225)", "r²SCAN lattice constants, Å": [3.574, 3.574, 3.574], "r²SCAN bulk modulus, under a uniform stretch with no relaxation, GPa": 162, "supercell": "108 sites, about 11 Å or more from their images"}, "forms": {"as an interstitial": {"solution energy, eV": {"from diamond": {"static": {"r²SCAN": 2.59, "r²SCAN+rVV10": 2.66, "PBEsol": 2.63, "RPBE": 2.54}}, "from CH₄, leaving H₂": {"static": {"r²SCAN": 3.94, "r²SCAN+rVV10": 3.88, "PBEsol": 3.93, "RPBE": 3.99}, "with zero-point energies": {"r²SCAN": 3.38, "r²SCAN+rVV10": 3.32, "PBEsol": 3.38, "RPBE": 3.45}}}, "agreement": "r²SCAN, r²SCAN+rVV10, PBEsol and RPBE put the static solution energy from diamond from 2.54 to 2.66 eV, a spread of 5% of r²SCAN's value.", "log₁₀ of the solubility in this form": {"under CH₄ and H₂": {"100 °C": {"r²SCAN": -42.7, "r²SCAN+rVV10": -41.8, "PBEsol": -42.6, "RPBE": -43.6}, "400 °C": {"r²SCAN": -21.3, "r²SCAN+rVV10": -20.9, "PBEsol": -21.3, "RPBE": -21.9}, "800 °C": {"r²SCAN": -11.2, "r²SCAN+rVV10": -10.9, "PBEsol": -11.2, "RPBE": -11.5}}}, "r²SCAN's lowest form": {"form": "The guest lies 1.79 Å from the nearest site, which is one of Cu.", "guest's nearest atoms' distances, Å": {"Cu": [1.91, 1.91, 1.91, 1.91, 1.91, 1.91]}, "guest's Bader charge, e": -0.9, "guest's Bader volume, Å³": 8.1, "quanta of the guest's vibrations, meV": [73, 73, 73], "relaxation volume, Å³": 9.5, "strain energy of the fixed cell, eV": 0.04, "atoms around the guest (x y z from it, Å)": "Cu 0.00 -1.91 0.00; Cu -1.91 0.00 0.00; Cu 0.00 0.00 -1.91; Cu 0.00 0.00 1.91; Cu 1.91 0.00 0.00; Cu 0.00 1.91 0.00; Cu -1.81 -1.81 -1.81; Cu -1.81 -1.81 1.81; Cu 1.81 -1.81 -1.81; Cu 1.81 -1.81 1.81; Cu -1.81 1.81 -1.81; Cu -1.81 1.81 1.81; Cu 1.81 1.81 -1.81; Cu 1.81 1.81 1.81"}}, "at a vacancy": {"lone vacancy's formation energy, eV": {"r²SCAN": 1.16, "r²SCAN+rVV10": 1.26, "PBEsol": 1.25, "RPBE": 0.95}, "solution energy, with the making of the vacancy, eV": {"from diamond": {"static": {"r²SCAN": 3.59, "r²SCAN+rVV10": 3.7, "PBEsol": 3.71, "RPBE": 3.46}}, "from CH₄, leaving H₂": {"static": {"r²SCAN": 4.94, "r²SCAN+rVV10": 4.92, "PBEsol": 5.0, "RPBE": 4.91}, "with zero-point energies": {"r²SCAN": 4.36, "r²SCAN+rVV10": 4.34, "PBEsol": 4.44, "RPBE": 4.35}}}, "binding energy, eV": {"static": {"r²SCAN": 0.16, "r²SCAN+rVV10": 0.21, "PBEsol": 0.17, "RPBE": 0.03}, "with zero-point energies": {"r²SCAN": 0.18, "r²SCAN+rVV10": 0.24, "PBEsol": 0.19, "RPBE": 0.05}}, "agreement": "r²SCAN, r²SCAN+rVV10, PBEsol and RPBE put the static binding energy from 0.03 to 0.21 eV, a spread of 112% of r²SCAN's value.", "log₁₀ of the vacancies per host atom that would trap half of the guests": {"100 °C": {"r²SCAN": -3.4, "r²SCAN+rVV10": -4.1, "PBEsol": -3.6, "RPBE": -1.6}, "400 °C": {"r²SCAN": -2.4, "r²SCAN+rVV10": -2.8, "PBEsol": -2.5, "RPBE": -1.4}, "800 °C": {"r²SCAN": -1.9, "r²SCAN+rVV10": -2.2, "PBEsol": -2.0, "RPBE": -1.3}}, "log₁₀ of the solubility in this form, with vacancies in equilibrium": {"under CH₄ and H₂": {"100 °C": {"r²SCAN": -54.9, "r²SCAN+rVV10": -54.7, "PBEsol": -55.9, "RPBE": -54.7}, "400 °C": {"r²SCAN": -27.6, "r²SCAN+rVV10": -27.5, "PBEsol": -28.2, "RPBE": -27.5}, "800 °C": {"r²SCAN": -14.7, "r²SCAN+rVV10": -14.6, "PBEsol": -15.1, "RPBE": -14.7}}}, "in r²SCAN": {"form": "The guest lies 1.51 Å from the nearest site, which is one of Cu. Site with no atom of its own within 0.7 Å: Cu (1.5 Å from the guest).", "guest's nearest atoms' distances, Å": {"Cu": [1.9, 1.9, 1.9, 1.9, 2.08]}, "guest's Bader charge, e": -0.8, "guest's Bader volume, Å³": 10.1, "quanta of the guest's vibrations, meV": [28, 75, 75], "relaxation volume, Å³": 2.9, "strain energy of the fixed cell, eV": 0.0, "atoms around the guest (x y z from it, Å)": "Cu 0.00 -0.27 1.88; Cu 0.00 -0.27 -1.88; Cu 1.88 -0.27 0.00; Cu -1.88 -0.27 0.00; Cu 0.00 -2.08 0.00; Cu 1.78 1.52 1.78; Cu 1.78 1.52 -1.78; Cu -1.78 1.52 1.78; Cu -1.78 1.52 -1.78; Cu 1.81 -2.08 1.81; Cu 1.81 -2.08 -1.81; Cu -1.81 -2.08 1.81; Cu -1.81 -2.08 -1.81"}}}, "run_times": ["a perfect crystal, relaxed in r²SCAN in VASP, 4 runs (1 to 2 atoms): 43 to 139 s each on 32 vCPUs (AMD EPYC).", "a perfect crystal, relaxed in PBEsol in VASP, 3 runs (1 to 2 atoms): 47 to 59 s each on 32 vCPUs (AMD EPYC).", "a perfect crystal, relaxed in RPBE in VASP, 3 runs (1 to 2 atoms): 35 to 70 s each on 32 vCPUs (AMD EPYC, Intel Xeon).", "a perfect crystal, relaxed in r²SCAN+rVV10 in VASP, 3 runs (1 to 2 atoms): 68 to 83 s each on 32 vCPUs (AMD EPYC, Intel Xeon).", "a reference gas, relaxed in r²SCAN in VASP, with its vibrations, 2 runs (2 to 5 atoms): 197 to 443 s each on 16 vCPUs (AMD EPYC).", "a reference gas, relaxed in PBEsol in VASP, with its vibrations, 2 runs (2 to 5 atoms): 195 to 223 s each on 16 vCPUs (AMD EPYC).", "a reference gas, relaxed in RPBE in VASP, with its vibrations, 2 runs (2 to 5 atoms): 90 to 269 s each on 16 vCPUs (AMD EPYC, Intel Xeon).", "a reference gas, relaxed in r²SCAN+rVV10 in VASP, with its vibrations, 2 runs (2 to 5 atoms): 550 to 2,214 s each on 16 vCPUs (AMD EPYC).", "single points in r²SCAN and r²SCAN+rVV10 in VASP, with Bader charges by critic2, and r²SCAN's levels on the fine mesh, 5 runs (107 to 109 atoms): 1,511 to 3,898 s each on 32 vCPUs (AMD EPYC).", "a PBEsol single point in VASP, on the coarse mesh, 5 runs (107 to 109 atoms): 503 to 1,004 s each on 16 vCPUs (AMD EPYC, Intel Xeon).", "a RPBE single point in VASP, on the coarse mesh, 5 runs (107 to 109 atoms): 669 to 832 s each on 16 vCPUs (AMD EPYC, Intel Xeon).", "a search for forms and paths with the learned potential PET-MAD-S 1.6, which only proposes structures (109 atoms): 583 s on 8 vCPUs (AMD EPYC).", "a search for forms and paths with the learned potential PET-OMat-S 1.0, which only proposes structures (109 atoms): 329 s on 8 vCPUs (AMD EPYC).", "the choice of the next runs, with any further paths from the learned potential PET-MAD-S 1.6, 3 runs: 1 to 2 s each on 4 vCPUs (AMD EPYC, Intel Xeon).", "a r²SCAN single point in VASP, to screen a proposed structure, 6 runs (108 to 109 atoms): 515 to 956 s each on 16 vCPUs (AMD EPYC, Intel Xeon).", "a r²SCAN relaxation in VASP, with the guest's force constants, 4 runs (108 to 109 atoms): 1,995 to 6,805 s each on 32 vCPUs (AMD EPYC).", "a r²SCAN search for a saddle in VASP, with the guest's force constants and a descent to its ends (109 atoms): 4,703 s on 32 vCPUs (AMD EPYC).", "PBEsol single points in VASP, with and without spin, 3 runs (108 to 109 atoms): 1,811 to 2,367 s each on 16 vCPUs (AMD EPYC).", "a search for single sites' forms with the learned potential PET-MAD-S 1.6, which only proposes structures (107 atoms): 219 s on 4 vCPUs (AMD EPYC).", "a search for single sites' forms with the learned potential PET-OMat-S 1.0, which only proposes structures (107 atoms): 109 s on 4 vCPUs (AMD EPYC).", "a r²SCAN relaxation in VASP (107 atoms): 879 s on 32 vCPUs (AMD EPYC).", "a search for the guest's forms at a vacancy with the learned potential PET-MAD-S 1.6, which only proposes structures (108 atoms): 255 s on 8 vCPUs (AMD EPYC).", "a search for the guest's forms at a vacancy with the learned potential PET-OMat-S 1.0, which only proposes structures (108 atoms): 151 s on 8 vCPUs (AMD EPYC)."]}